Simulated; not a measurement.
{"series": "added HX (3.1 per nm², or 6 for each (1×1) cell of the unreconstructed face), on bare bixbyite Y₂O₃(111)", "what_changes": "the halogen X", "about": "These values are gathered from the members' own records, and the series may have further members that aren't given here. A pair of members is compared in the methods that have both. The methods disagree on it if two put it in opposite orders, each by more than any stated margin, and it's otherwise too close to tell if one is within that margin. Signs are counted likewise. A percentage is null where the mean size is within the margin. Agreement between methods doesn't show that they're right.", "quantities": [{"quantity": "the mean energy of HX(g) → HX(surface, split or whole), in eV", "methods_and_checks": ["r²SCAN+rVV10, on the lowest structures that a search on learned potentials and DFT's relaxations found. A mean or a change counts from the starting surface. RPBE, rev-vdW-DF2 and HSE06 are single points on the r²SCAN+rVV10 structures and lattice, and of those only rev-vdW-DF2 has dispersion. The cell keeps the untreated lattice, so a modified layer can be strained. Energies have no zero-point, thermal or spin–orbit terms, and none is a barrier. These values haven't been checked against measurements."], "members": [{"member": "F", "note": "Back bonds broken in the cell: 0. Added atoms that lie beneath a neighbour, other than H on N, O or a halogen: 2. Still whole: 0 of the 6 HF.", "r²SCAN+rVV10": -2.68, "RPBE": -1.99, "rev-vdW-DF2": -2.41, "HSE06": -2.38}, {"member": "Cl", "note": "Back bonds broken in the cell: 2. Added atoms that lie beneath a neighbour, other than H on N, O or a halogen: 0. Still whole: 0 of the 6 HCl. New bonds among the surface's own atoms: 4 Y–O.", "r²SCAN+rVV10": -2.92, "RPBE": -2.05, "rev-vdW-DF2": -2.61, "HSE06": -2.59}, {"member": "Br", "note": "Back bonds broken in the cell: 2. Added atoms that lie beneath a neighbour, other than H on N, O or a halogen: 0. Still whole: 0 of the 6 HBr. New bonds among the surface's own atoms: 4 Y–O.", "r²SCAN+rVV10": -2.98, "RPBE": -2.03, "rev-vdW-DF2": -2.64, "HSE06": -2.63}], "agreement": {"margin": 0.03, "all methods": {"on_each_member's_sign": {"agree": 3, "disagree": 0}, "on_each_pair's_order": {"agree": 2, "disagree": 0, "too_close_to_tell": 1}}, "RPBE against r²SCAN+rVV10": {"on_each_member's_sign": {"agree": 3, "disagree": 0}, "on_each_pair's_order": {"agree": 2, "disagree": 0, "too_close_to_tell": 1}, "mean_difference": 0.837, "mean_absolute_difference_as_percent_of_the_mean_size": 29.3, "mean_absolute_difference_in_changes_between_members_as_percent_of_their_mean_size": 86.7}, "rev-vdW-DF2 against r²SCAN+rVV10": {"on_each_member's_sign": {"agree": 3, "disagree": 0}, "on_each_pair's_order": {"agree": 2, "disagree": 0, "too_close_to_tell": 1}, "mean_difference": 0.307, "mean_absolute_difference_as_percent_of_the_mean_size": 10.7, "mean_absolute_difference_in_changes_between_members_as_percent_of_their_mean_size": 23.3}, "HSE06 against r²SCAN+rVV10": {"on_each_member's_sign": {"agree": 3, "disagree": 0}, "on_each_pair's_order": {"agree": 3, "disagree": 0}, "mean_difference": 0.327, "mean_absolute_difference_as_percent_of_the_mean_size": 11.4, "mean_absolute_difference_in_changes_between_members_as_percent_of_their_mean_size": 16.7}}}, {"quantity": "the rise of the vacuum level over the slab's inside, in eV", "methods_and_checks": ["r²SCAN+rVV10, on the lowest structures that a search on learned potentials and DFT's relaxations found. A mean or a change counts from the starting surface. RPBE, rev-vdW-DF2 and HSE06 are single points on the r²SCAN+rVV10 structures and lattice, and of those only rev-vdW-DF2 has dispersion. The cell keeps the untreated lattice, so a modified layer can be strained. Energies have no zero-point, thermal or spin–orbit terms, and none is a barrier. These values haven't been checked against measurements. A rebuilt layer's shift of levels depends on the structure that its search ended in, which all the methods share. In 76 such layers a second search moved it by a mean 22% (0.24 eV) in r²SCAN+rVV10, and by up to 2 eV, with a change of sign. It moved 78 plain overlayers' shifts by a mean 4%, and seven of those by 0.05 to 0.5 eV."], "members": [{"member": "F", "r²SCAN+rVV10": -0.76, "RPBE": -0.69, "rev-vdW-DF2": -0.76, "HSE06": -0.77}, {"member": "Cl", "r²SCAN+rVV10": 0.29, "RPBE": 0.33, "rev-vdW-DF2": 0.23, "HSE06": 0.3}, {"member": "Br", "r²SCAN+rVV10": 0.44, "RPBE": 0.47, "rev-vdW-DF2": 0.36, "HSE06": 0.45}], "agreement": {"margin": 0.03, "all methods": {"on_each_member's_sign": {"agree": 3, "disagree": 0}, "on_each_pair's_order": {"agree": 3, "disagree": 0}}, "RPBE against r²SCAN+rVV10": {"on_each_member's_sign": {"agree": 3, "disagree": 0}, "on_each_pair's_order": {"agree": 3, "disagree": 0}, "mean_difference": 0.0467, "mean_absolute_difference_as_percent_of_the_mean_size": 9.4, "mean_absolute_difference_in_changes_between_members_as_percent_of_their_mean_size": 3.3}, "rev-vdW-DF2 against r²SCAN+rVV10": {"on_each_member's_sign": {"agree": 3, "disagree": 0}, "on_each_pair's_order": {"agree": 3, "disagree": 0}, "mean_difference": -0.0467, "mean_absolute_difference_as_percent_of_the_mean_size": 9.4, "mean_absolute_difference_in_changes_between_members_as_percent_of_their_mean_size": 6.7}, "HSE06 against r²SCAN+rVV10": {"on_each_member's_sign": {"agree": 3, "disagree": 0}, "on_each_pair's_order": {"agree": 3, "disagree": 0}, "mean_difference": 0.00333, "mean_absolute_difference_as_percent_of_the_mean_size": 2.0, "mean_absolute_difference_in_changes_between_members_as_percent_of_their_mean_size": 1.7}}}, {"quantity": "the energy to take off YX₃(g), in eV", "methods_and_checks": ["r²SCAN+rVV10. Each value is one local removal from the lowest structure that a search found, with ligands from within 5 Å. What stays behind was only relaxed, so a value is an upper bound, and can jump by several eV between members with the atom that was within reach and how well its hole heals. All the methods share those structures, so their agreement doesn't make such a jump a trend in etching. None has been checked against a measurement. RPBE, rev-vdW-DF2 and HSE06 are single points on the r²SCAN+rVV10 structures and lattice, and of those only rev-vdW-DF2 has dispersion. The cell keeps the untreated lattice, so a modified layer can be strained. Energies have no zero-point, thermal or spin–orbit terms, and none is a barrier."], "members": [{"member": "F", "note": "Bonds cut: 5 Y–O and 9 Y–F. It had 1 of its 3 ligands, and took 2 from other atoms.", "r²SCAN+rVV10": 7.41, "RPBE": 4.4, "rev-vdW-DF2": 6.49, "HSE06": 6.0}, {"member": "Cl", "note": "Bonds cut: 5 Y–O and 7 Y–Cl. It had 2 of its 3 ligands, and took 1 from other atoms. With the rest in its lowest known form it would be 8.07 eV in r²SCAN+rVV10.", "r²SCAN+rVV10": 8.91, "RPBE": 5.63, "rev-vdW-DF2": 8.11, "HSE06": 7.4}, {"member": "Br", "note": "Bonds cut: 6 Y–O and 8 Y–Br. It had 1 of its 3 ligands, and took 2 from other atoms.", "r²SCAN+rVV10": 7.95, "RPBE": 4.63, "rev-vdW-DF2": 7.15, "HSE06": 6.37}], "agreement": {"margin": 0.03, "all methods": {"on_each_member's_sign": {"agree": 3, "disagree": 0}, "on_each_pair's_order": {"agree": 3, "disagree": 0}}, "RPBE against r²SCAN+rVV10": {"on_each_member's_sign": {"agree": 3, "disagree": 0}, "on_each_pair's_order": {"agree": 3, "disagree": 0}, "mean_difference": -3.2, "mean_absolute_difference_as_percent_of_the_mean_size": 39.6, "mean_absolute_difference_in_changes_between_members_as_percent_of_their_mean_size": 20.7}, "rev-vdW-DF2 against r²SCAN+rVV10": {"on_each_member's_sign": {"agree": 3, "disagree": 0}, "on_each_pair's_order": {"agree": 3, "disagree": 0}, "mean_difference": -0.84, "mean_absolute_difference_as_percent_of_the_mean_size": 10.4, "mean_absolute_difference_in_changes_between_members_as_percent_of_their_mean_size": 8.0}, "HSE06 against r²SCAN+rVV10": {"on_each_member's_sign": {"agree": 3, "disagree": 0}, "on_each_pair's_order": {"agree": 3, "disagree": 0}, "mean_difference": -1.5, "mean_absolute_difference_as_percent_of_the_mean_size": 18.5, "mean_absolute_difference_in_changes_between_members_as_percent_of_their_mean_size": 11.3}}}, {"quantity": "the energy to take off H₂O(g), in eV", "methods_and_checks": ["r²SCAN+rVV10. Each value is one local removal from the lowest structure that a search found, with ligands from within 5 Å. What stays behind was only relaxed, so a value is an upper bound, and can jump by several eV between members with the atom that was within reach and how well its hole heals. All the methods share those structures, so their agreement doesn't make such a jump a trend in etching. None has been checked against a measurement. RPBE, rev-vdW-DF2 and HSE06 are single points on the r²SCAN+rVV10 structures and lattice, and of those only rev-vdW-DF2 has dispersion. The cell keeps the untreated lattice, so a modified layer can be strained. Energies have no zero-point, thermal or spin–orbit terms, and none is a barrier."], "members": [{"member": "F", "note": "Bonds cut: 3 Y–O and 1 O–H. It had 1 of its 2 ligands, and took 1 from other atoms.", "r²SCAN+rVV10": 1.75, "RPBE": 0.84, "rev-vdW-DF2": 1.47, "HSE06": 1.35}, {"member": "Cl", "note": "Bonds cut: 4 Y–O and 2 O–H. It had none of its 2 ligands, and took 2 from other atoms.", "r²SCAN+rVV10": 2.07, "RPBE": 1.18, "rev-vdW-DF2": 1.81, "HSE06": 1.74}, {"member": "Br", "note": "Bonds cut: 4 Y–O and 2 O–H. It had none of its 2 ligands, and took 2 from other atoms.", "r²SCAN+rVV10": 2.01, "RPBE": 1.05, "rev-vdW-DF2": 1.74, "HSE06": 1.63}], "agreement": {"margin": 0.03, "all methods": {"on_each_member's_sign": {"agree": 3, "disagree": 0}, "on_each_pair's_order": {"agree": 3, "disagree": 0}}, "RPBE against r²SCAN+rVV10": {"on_each_member's_sign": {"agree": 3, "disagree": 0}, "on_each_pair's_order": {"agree": 3, "disagree": 0}, "mean_difference": -0.92, "mean_absolute_difference_as_percent_of_the_mean_size": 47.3, "mean_absolute_difference_in_changes_between_members_as_percent_of_their_mean_size": 21.9}, "rev-vdW-DF2 against r²SCAN+rVV10": {"on_each_member's_sign": {"agree": 3, "disagree": 0}, "on_each_pair's_order": {"agree": 3, "disagree": 0}, "mean_difference": -0.27, "mean_absolute_difference_as_percent_of_the_mean_size": 13.9, "mean_absolute_difference_in_changes_between_members_as_percent_of_their_mean_size": 6.3}, "HSE06 against r²SCAN+rVV10": {"on_each_member's_sign": {"agree": 3, "disagree": 0}, "on_each_pair's_order": {"agree": 3, "disagree": 0}, "mean_difference": -0.37, "mean_absolute_difference_as_percent_of_the_mean_size": 19.0, "mean_absolute_difference_in_changes_between_members_as_percent_of_their_mean_size": 21.9}}}]}